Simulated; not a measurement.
{"series": "Adsorption of the compounds SiX4 on Si₀.₅Ge₀.₅(100), with OH on each dimer's Si and H on its Ge, on alternate sides of the row", "what_changes": "the ligands", "about": "These values are gathered from the members' own records, and the series may have further members that aren't given here. A pair of members is compared in the methods that have both. The methods disagree on it if two put it in opposite orders, each by more than any stated margin, and it's otherwise too close to tell if one is within that margin. Signs are counted likewise. A percentage is null where the mean size is within the margin. Agreement between methods doesn't show that they're right.", "quantities": [{"quantity": "adsorption energy, in eV", "methods_and_checks": ["Plane-wave PAW DFT, with one adsorbate in a periodic slab's cell. A learned potential proposed the poses, r²SCAN+rVV10 relaxed the best, and the other functionals took its lowest structure, which they relaxed again on metals and left as it was elsewhere, so another form may be lower in them. Each value is for the lowest structure found in which the adsorbate stays whole, counted from the clean slab and the free adsorbate, and is negative for binding. A member that reacted in every start, or in effect in its lowest structure, is missing. Reactions weren't searched for and no barrier was calculated, so a member with no remark on a lower product may be only metastable too. Members can also differ in their cell, as each one's coverage shows, and unlike surfaces in their slab's thickness and in how fully they're ended."], "members": [{"member": "SiH4", "note": "0.8 per nm²; no bond to the surface; its class is unchecked against measurements", "r²SCAN+rVV10": -0.29, "rev-vdW-DF2": -0.27, "RPBE-D3": -0.24, "HSE06-D3": -0.37, "ωB97M-V": -0.35}, {"member": "SiF4", "note": "0.8 per nm²; hydrogen-bonded; its class is unchecked against measurements", "r²SCAN+rVV10": -0.46, "rev-vdW-DF2": -0.32, "RPBE-D3": -0.26, "HSE06-D3": -0.42, "ωB97M-V": -0.46}, {"member": "SiCl4", "note": "0.8 per nm²; hydrogen-bonded; its class is unchecked against measurements", "r²SCAN+rVV10": -0.36, "rev-vdW-DF2": -0.33, "RPBE-D3": -0.37, "HSE06-D3": -0.46, "ωB97M-V": -0.4}, {"member": "SiMe4", "note": "0.8 per nm²; no bond to the surface; its class is unchecked against measurements", "r²SCAN+rVV10": -0.44, "rev-vdW-DF2": -0.38, "RPBE-D3": -0.43, "HSE06-D3": -0.48, "ωB97M-V": -0.46}, {"member": "Si(OEt)4", "note": "0.8 per nm²; hydrogen-bonded; its class is unchecked against measurements", "r²SCAN+rVV10": -1.04, "rev-vdW-DF2": -0.96, "RPBE-D3": -0.95, "HSE06-D3": -1.09, "ωB97M-V": -1.09}], "agreement": {"margin": 0.05, "all methods": {"on_each_member's_sign": {"agree": 5, "disagree": 0}, "on_each_pair's_order": {"agree": 5, "disagree": 1, "too_close_to_tell": 4}}, "rev-vdW-DF2 against r²SCAN+rVV10": {"on_each_member's_sign": {"agree": 5, "disagree": 0}, "on_each_pair's_order": {"agree": 6, "disagree": 0, "too_close_to_tell": 4}, "mean_difference": 0.066, "mean_absolute_difference_as_percent_of_the_mean_size": 12.7, "mean_absolute_difference_in_changes_between_members_as_percent_of_their_mean_size": 18.1}, "RPBE-D3 against r²SCAN+rVV10": {"on_each_member's_sign": {"agree": 5, "disagree": 0}, "on_each_pair's_order": {"agree": 7, "disagree": 1, "too_close_to_tell": 2}, "mean_difference": 0.068, "mean_absolute_difference_as_percent_of_the_mean_size": 13.9, "mean_absolute_difference_in_changes_between_members_as_percent_of_their_mean_size": 31.3}, "HSE06-D3 against r²SCAN+rVV10": {"on_each_member's_sign": {"agree": 5, "disagree": 0}, "on_each_pair's_order": {"agree": 6, "disagree": 0, "too_close_to_tell": 4}, "mean_difference": -0.046, "mean_absolute_difference_as_percent_of_the_mean_size": 12.0, "mean_absolute_difference_in_changes_between_members_as_percent_of_their_mean_size": 20.0}, "ωB97M-V against r²SCAN+rVV10": {"on_each_member's_sign": {"agree": 5, "disagree": 0}, "on_each_pair's_order": {"agree": 8, "disagree": 0, "too_close_to_tell": 2}, "mean_difference": -0.034, "mean_absolute_difference_as_percent_of_the_mean_size": 6.6, "mean_absolute_difference_in_changes_between_members_as_percent_of_their_mean_size": 9.4}}}]}